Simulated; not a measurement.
{"title": "Br dissolved in Rh, between its sites and at its vacancies", "series": ["Br in elemental metals, at vacancies", "Br in elemental metals, between the sites", "Light impurities in Rh, at vacancies", "Light impurities in Rh, between the sites"], "method": "Plane-wave PAW DFT in VASP 6.6.1, in a neutral periodic cell of the ideal crystal, of fixed size, with no spin–orbit coupling. The supercells have no spin, though PBEsol tested the guest's main structures for a moment. The learned potentials PET-OMat-S 1.0 and PET-MAD-S 1.6 proposed structures and shaped the optimiser's steps, and give none of the values. r²SCAN relaxed them with quicker settings: a coarse 2×2×2 k-mesh, a smearing of 0.2 eV, a cutoff of 400 eV, and softer PAW datasets, some with fewer semicore shells. Those also gave the guest's force constants, by central differences with the host held still. Its final energies are single points at 500 eV, with the recommended or harder datasets, on a 5×5×5 mesh in the coarse mesh's density (Harris's energy), extrapolated from a smearing of 0.1 eV to none. For those each structure was given any symmetry that it had within 0.1 Å, and stretched to those datasets' lattice, which was relaxed at 800 eV. r²SCAN+rVV10, PBEsol and RPBE gave single points at those structures on the coarse mesh, stretched to each one's own lattice (for r²SCAN+rVV10 only to first order, by the pressure), and take r²SCAN's correction for the mesh and its force constants. Each relaxed its own gases and elements.", "search": "Each potential relaxed the guest from starts all over the crystal and within 2.8 Å of each vacancy, and shook the lowest forms. r²SCAN screened the unlike low ones by single points, and relaxed the likeliest. A lower form can be missed, and the guest meets no other defect or guest. Twenty random cases were searched again, harder and from another seed but with the same potentials. They gave no lower interstitial, and one trap that was 0.04 eV lower. ", "definitions": "A solution energy is that of putting one guest atom in the crystal, in the lowest form found, and is positive where that costs energy. It's static unless it has the zero-point energies, of the guest and the gas alone. At a vacancy the guest may take the empty site or lie beside it, and the removed atom joins the host. A binding energy is that gained when an interstitial guest meets a vacancy that is already there. A solubility is the guests per host atom in equilibrium with 1 bar of each named gas, for an ideal gas and guests that don't meet. Above about −2 it only says how far the guest's activity must fall for the solution to be dilute, and any compound that the guest forms with the host would cap it. Values at a temperature count the guest's own harmonic vibrations and its equivalent places, but not the host's vibrations, expansion, melting or changes of phase, which can be worth a decade or two. A relaxation volume is the defect's swelling of the crystal at a fixed shape: the rise in the cell's pressure times its volume, over the bulk modulus for an even scaling of the perfect crystal. A free crystal's can differ much where the crystal is anisotropic or its atoms shift under pressure, and a small one even in sign. The strain energy is roughly what the even swelling would release, and hasn't been taken off.", "known_errors": "We found no sound measurement for this sort of guest and host, so these values are unchecked. In tests, a still finer mesh moved solution and binding energies by up to 0.07 eV (6%) in eight cases, harder datasets at 600 eV by up to 0.04 eV (1%) in six, and a self-consistent density moved five solution energies by up to 0.03 eV (1%). Seventeen metals' vacancies were within 3% of a second program's. The fine mesh's own correction can be 0.6 eV (20 to 60%), so the other methods, which borrow it, aren't wholly independent. The cell's size wasn't tested. Relaxation volumes come from the coarse mesh, and were up to 12% off for five interstitials, and probably about 20% for copper's vacancy, though one doubtful test gave 50%.", "doubts": ["Some of these results are doubtful; see the notes after them."], "host": {"name": "Rh", "structure": "face-centred cubic", "space_group": "Fm-3m (225)", "r²SCAN lattice constants, Å": [3.806, 3.806, 3.806], "r²SCAN bulk modulus, under a uniform stretch with no relaxation, GPa": 282, "supercell": "108 sites, about 11 Å or more from their images"}, "forms": {"as an interstitial": {"solution energy, eV": {"from Br₂ gas": {"static": {"r²SCAN": 7.04, "r²SCAN+rVV10": 7.07, "PBEsol": 7.13, "RPBE": 6.83}, "with zero-point energies": {"r²SCAN": 7.08, "r²SCAN+rVV10": 7.12, "PBEsol": 7.18, "RPBE": 6.87}}, "from HBr, leaving H₂": {"static": {"r²SCAN": 7.58, "r²SCAN+rVV10": 7.61, "PBEsol": 7.66, "RPBE": 7.31}, "with zero-point energies": {"r²SCAN": 7.6, "r²SCAN+rVV10": 7.63, "PBEsol": 7.69, "RPBE": 7.33}}}, "agreement": "r²SCAN, r²SCAN+rVV10, PBEsol and RPBE put the static solution energy from Br₂ gas from 6.83 to 7.13 eV, a spread of 4% of r²SCAN's value.", "log₁₀ of the solubility in this form": {"under Br₂": {"100 °C": {"r²SCAN": -100.9, "r²SCAN+rVV10": -101.4, "PBEsol": -102.2, "RPBE": -98.1}, "400 °C": {"r²SCAN": -58.3, "r²SCAN+rVV10": -58.5, "PBEsol": -59.0, "RPBE": -56.7}, "800 °C": {"r²SCAN": -38.5, "r²SCAN+rVV10": -38.6, "PBEsol": -38.9, "RPBE": -37.5}}, "under HBr and H₂": {"100 °C": {"r²SCAN": -108.6, "r²SCAN+rVV10": -108.9, "PBEsol": -109.7, "RPBE": -104.9}, "400 °C": {"r²SCAN": -62.7, "r²SCAN+rVV10": -63.0, "PBEsol": -63.4, "RPBE": -60.7}, "800 °C": {"r²SCAN": -41.4, "r²SCAN+rVV10": -41.6, "PBEsol": -41.8, "RPBE": -40.2}}}, "r²SCAN's lowest form": {"form": "The guest lies 1.9 Å from the nearest site, which is one of Rh.", "guest's nearest atoms' distances, Å": {"Rh": [2.25, 2.25, 2.25, 2.26, 2.26, 2.26]}, "guest's Bader charge, e": -0.02, "guest's Bader volume, Å³": 12.2, "quanta of the guest's vibrations, meV": [36, 36, 36], "relaxation volume, Å³": 27.3, "strain energy of the fixed cell, eV": 0.44, "atoms around the guest (x y z from it, Å)": "Rh 0.00 0.00 -2.25; Rh 0.00 0.00 2.25; Rh -2.25 0.00 0.00; Rh 2.25 0.00 0.00; Rh 0.00 -2.25 0.00; Rh 0.00 2.25 0.00; Rh -1.92 -1.92 -1.92; Rh -1.92 1.92 -1.92; Rh 1.92 -1.92 -1.92; Rh 1.92 1.92 -1.92; Rh -1.92 -1.92 1.92; Rh -1.92 1.92 1.92; Rh 1.92 -1.92 1.92; Rh 1.92 1.92 1.92"}}, "at a vacancy": {"lone vacancy's formation energy, eV": {"r²SCAN": 1.81, "r²SCAN+rVV10": 2.0, "PBEsol": 2.13, "RPBE": 1.72}, "solution energy, with the making of the vacancy, eV": {"from Br₂ gas": {"static": {"r²SCAN": 2.89, "r²SCAN+rVV10": 2.77, "PBEsol": 2.8, "RPBE": 3.1}, "with zero-point energies": {"r²SCAN": 2.89, "r²SCAN+rVV10": 2.77, "PBEsol": 2.8, "RPBE": 3.1}}, "from HBr, leaving H₂": {"static": {"r²SCAN": 3.43, "r²SCAN+rVV10": 3.3, "PBEsol": 3.33, "RPBE": 3.57}, "with zero-point energies": {"r²SCAN": 3.41, "r²SCAN+rVV10": 3.29, "PBEsol": 3.31, "RPBE": 3.56}}}, "binding energy, eV": {"static": {"r²SCAN": 5.97, "r²SCAN+rVV10": 6.3, "PBEsol": 6.47, "RPBE": 5.45}, "with zero-point energies": {"r²SCAN": 6.01, "r²SCAN+rVV10": 6.34, "PBEsol": 6.51, "RPBE": 5.49}}, "agreement": "r²SCAN, r²SCAN+rVV10, PBEsol and RPBE put the static binding energy from 5.45 to 6.47 eV, a spread of 17% of r²SCAN's value.", "log₁₀ of the vacancies per host atom that would trap half of the guests": {"100 °C": {"r²SCAN": -82.5, "r²SCAN+rVV10": -87.0, "PBEsol": -89.3, "RPBE": -75.5}, "400 °C": {"r²SCAN": -46.5, "r²SCAN+rVV10": -49.0, "PBEsol": -50.3, "RPBE": -42.7}, "800 °C": {"r²SCAN": -29.9, "r²SCAN+rVV10": -31.4, "PBEsol": -32.2, "RPBE": -27.4}}, "log₁₀ of the solubility in this form, with vacancies in equilibrium": {"under Br₂": {"100 °C": {"r²SCAN": -42.9, "r²SCAN+rVV10": -41.4, "PBEsol": -41.7, "RPBE": -45.8}, "400 °C": {"r²SCAN": -25.3, "r²SCAN+rVV10": -24.5, "PBEsol": -24.7, "RPBE": -26.9}, "800 °C": {"r²SCAN": -17.1, "r²SCAN+rVV10": -16.6, "PBEsol": -16.7, "RPBE": -18.2}}, "under HBr and H₂": {"100 °C": {"r²SCAN": -50.6, "r²SCAN+rVV10": -48.9, "PBEsol": -49.2, "RPBE": -52.6}, "400 °C": {"r²SCAN": -29.8, "r²SCAN+rVV10": -28.9, "PBEsol": -29.1, "RPBE": -30.9}, "800 °C": {"r²SCAN": -20.1, "r²SCAN+rVV10": -19.5, "PBEsol": -19.6, "RPBE": -20.8}}}, "in r²SCAN": {"form": "The guest is on a site of Rh, 0.0 Å from its centre.", "guest's nearest atoms' distances, Å": {"Rh": [2.75, 2.75, 2.75, 2.75, 2.75, 2.75, 2.75, 2.75, 2.75, 2.75, 2.75, 2.75]}, "guest's Bader charge, e": -0.2, "guest's Bader volume, Å³": 15.4, "quanta of the guest's vibrations, meV": [9, 9, 9], "relaxation volume, Å³": 5.6, "strain energy of the fixed cell, eV": 0.02, "atoms around the guest (x y z from it, Å)": "Rh -1.94 -1.94 0.00; Rh -1.94 1.94 0.00; Rh 1.94 -1.94 0.00; Rh 1.94 1.94 0.00; Rh 0.00 -1.94 -1.94; Rh 0.00 1.94 -1.94; Rh -1.94 0.00 -1.94; Rh 1.94 0.00 -1.94; Rh 0.00 -1.94 1.94; Rh 0.00 1.94 1.94; Rh -1.94 0.00 1.94; Rh 1.94 0.00 1.94"}}}, "notes_on_the_results": {"doubts": ["The fixed cell holds 0.44 eV of strain with the lowest interstitial, and in a larger one its energy would probably be lower by half of that or more."]}, "run_times": ["a perfect crystal, relaxed in r²SCAN in VASP, 3 runs (1 atoms): 52 to 137 s each on 32 vCPUs (AMD EPYC, Intel Xeon).", "a perfect crystal, relaxed in PBEsol in VASP, 2 runs (1 atoms): 45 to 50 s each on 32 vCPUs (AMD EPYC).", "a perfect crystal, relaxed in RPBE in VASP, 2 runs (1 atoms): 49 s each on 32 vCPUs (AMD EPYC).", "a perfect crystal, relaxed in r²SCAN+rVV10 in VASP, 2 runs (1 atoms): 92 to 98 s each on 32 vCPUs (AMD EPYC).", "a reference gas, relaxed in r²SCAN in VASP, with its vibrations, 3 runs (2 atoms): 171 to 225 s each on 16 vCPUs (AMD EPYC).", "a reference gas, relaxed in PBEsol in VASP, with its vibrations, 3 runs (2 atoms): 78 to 195 s each on 16 vCPUs (AMD EPYC).", "a reference gas, relaxed in RPBE in VASP, with its vibrations, 3 runs (2 atoms): 80 to 177 s each on 16 vCPUs (AMD EPYC).", "a reference gas, relaxed in r²SCAN+rVV10 in VASP, with its vibrations, 3 runs (2 atoms): 389 to 766 s each on 16 vCPUs (AMD EPYC).", "single points in r²SCAN and r²SCAN+rVV10 in VASP, with Bader charges by critic2, and r²SCAN's levels on the fine mesh, 6 runs (107 to 109 atoms): 3,096 to 7,201 s each on 32 vCPUs (AMD EPYC, Intel Xeon).", "a PBEsol single point in VASP, on the coarse mesh, 6 runs (107 to 109 atoms): 719 to 1,181 s each on 16 vCPUs (AMD EPYC, Intel Xeon).", "a RPBE single point in VASP, on the coarse mesh, 6 runs (107 to 109 atoms): 1,160 to 2,014 s each on 16 vCPUs (AMD EPYC, Intel Xeon).", "a search for forms and paths with the learned potential PET-OMat-S 1.0, which only proposes structures (109 atoms): 551 s on 8 vCPUs (AMD EPYC).", "a search for forms and paths with the learned potential PET-MAD-S 1.6, which only proposes structures (109 atoms): 800 s on 8 vCPUs (AMD EPYC).", "the choice of the next runs, with any further paths from the learned potential PET-OMat-S 1.0, 3 runs: 2 s each on 4 vCPUs (AMD EPYC, Intel Xeon).", "a r²SCAN single point in VASP, to screen a proposed structure, 4 runs (109 atoms): 873 to 1,141 s each on 16 vCPUs (AMD EPYC).", "a r²SCAN relaxation in VASP, with the guest's force constants, 2 runs (108 to 109 atoms): 2,258 to 2,567 s each on 32 vCPUs (AMD EPYC).", "a r²SCAN search for a saddle in VASP, with the guest's force constants and a descent to its ends, 2 runs (109 atoms): 6,607 to 7,088 s each on 32 vCPUs (AMD EPYC).", "PBEsol single points in VASP, with and without spin, 3 runs (108 to 109 atoms): 1,618 to 3,181 s each on 16 vCPUs (AMD EPYC).", "a search for single sites' forms with the learned potential PET-MAD-S 1.6, which only proposes structures (107 atoms): 250 s on 4 vCPUs (AMD EPYC).", "a search for single sites' forms with the learned potential PET-OMat-S 1.0, which only proposes structures (107 atoms): 107 s on 4 vCPUs (AMD EPYC).", "a r²SCAN relaxation in VASP (107 atoms): 1,115 s on 32 vCPUs (Intel Xeon).", "a search for the guest's forms at a vacancy with the learned potential PET-OMat-S 1.0, which only proposes structures (108 atoms): 194 s on 8 vCPUs (AMD EPYC).", "a search for the guest's forms at a vacancy with the learned potential PET-MAD-S 1.6, which only proposes structures (108 atoms): 349 s on 8 vCPUs (AMD EPYC)."]}